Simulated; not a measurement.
{"formula": "LaScGa", "space_group": "Pnma", "property": "Bader charges", "method": {"name": "r²SCAN, with Bader's analysis of the density", "program": "our DFT code", "known_error": "In our tests on over 100 crystals, our DFT code's and VASP's mean charges of an element differed by 0.01 e in the median, and by about 0.3 e at most, in perchlorates, where our DFT code's match a calculation with all the electrons."}, "notes": ["A Bader charge is not an oxidation state: in a salt it's usually smaller, and in an alloy it also counts how the atoms share the space.", "Our own script averages the atoms' charges, and gives any maximum of the density on a bond between two like atoms of a non-metal or metalloid to those atoms.", "Electrons between the atoms, as in an electride, count as an atom's unless the density has a maximum there."], "caution": "The crystal's structure or ground state is in some doubt; see the notes after the results.", "values": {"mean_charges_e": {"La": 1.03, "Sc": 1.26, "Ga": -2.29}, "mean_basin_volumes_Å3": {"La": 27.5, "Sc": 15.0, "Ga": 35.9}}, "structure": {"cell": {"a": 8.091, "b": 4.644, "c": 8.345}, "sites": [["La", "4c", 0.0196, 0.25, 0.1655], ["Sc", "4c", 0.1426, 0.25, 0.5705], ["Ga", "4c", 0.2948, 0.25, 0.8849]], "relaxed_in": "r²SCAN", "starting_structure": "a guess, made by putting other elements into another crystal's structure, and relaxing or resizing it with learned potentials"}, "ground_state": {"method": "r²SCAN", "program": "our DFT code", "energy_above_hull_meV_per_atom": 0, "magnetic_order": "antiferromagnetic"}, "repeats": [{"of": "Bader's analysis", "report": ["The program critic2 divided VASP's r²SCAN density of our DFT code's structure among the atoms by Bader's method.", "Bader charges, in e, as each element's mean: La +1.02, Sc +1.24 and Ga −2.26."]}], "notes_on_the_results": {"notes": ["The remaining notes are on the crystal's structure and ground state.", "DFT often gives a metal weak moments that the real one lacks, so this one's may not be real."]}, "run_times": {"this_property": ["Our DFT code, r²SCAN single point with Bader charges, 2 runs (12 atoms, 270 k-points, spin-polarised): 1.8 to 2.2 min each on 16 vCPUs (AMD EPYC)."]}}